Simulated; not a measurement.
{"material": "I4₁md NbP(001) on P4/nmm WO₃(001)", "family": "metals on semiconductors and insulators", "design": {"substrate": "WO3", "film": "NbP", "fit": 1}, "method": "One abrupt interface between two stoichiometric slabs in vacuum, at 0 K, with the film strained to the substrate. The bulk runs that line the slabs up are on that build too, but HSE06's edges are from an earlier one, and keep the places that they have there against the middle of r²SCAN+rVV10's gap. Indices are on the axes of each space group's standard setting. Each crystal was relaxed beforehand in r²SCAN+rVV10 in VASP. The learned potential PET-MAD ranked its faces and endings, and with D3 chose the arrangement, and but for magnetic metals and some other magnets set the film's thinning and inner displacements and each slab's far face, which DFT holds as they are. On earlier builds of our DFT code (PAW, 480 eV, dipole correction), r²SCAN+rVV10 first relaxed up to 6 Å on each side of the interface, and the same atoms of each slab alone, for up to three pairs of endings. The reported pair is the one that then had the highest work of separation less the cost of its two cuts, which is the potential's less what the bare slabs gain in DFT. The (001) of NbP is cut with its metal outermost. Wherever its bare slab's outer plane isn't yet wholly of P, the method starts that slab again with its outer bilayer slid and turned over, so that each Nb lies over an atom of P in the next bilayer, and each P over one of Nb. The film is then joined to the substrate again. PET-MAD, with D3, tries 48 placings of the two relaxed slabs as rigid bodies, though not with the film mirrored, which would differ here, and r²SCAN+rVV10 relaxes the best. That cell ends 0.06 J/m² below the first, so it's reported, and its positions from the learned potential are that placing's. In the reported joined cell, NbP's outer plane is wholly of P. The other bare slab is the search's own, and may not be its lowest. Band edges are those of the unstrained bulk crystals in HSE06, plus any spin–orbit shift, lined up by the atoms' potentials in each slab's middle, and followed to the interface along any field there. The spin–orbit shifts of WO₃ are from r²SCAN in VASP.", "check_against_measurements": {"summary": "The barriers were compared with published measurements on 249 pairs, whatever face was measured and with a pair's two barriers related by its measured gap, and were 0.45 eV off for electrons and 0.53 for holes (root mean square), with the largest misses on wide gaps. Their differences between two substrates under one metal beat predicting none, though for electrons only narrowly without the gaps of over 5 eV, but those between two metals on one substrate didn't: they were 0.44 eV off against 0.38, though 70% of those measured at 0.2 eV or more had the right sign. The works were compared with those of 62 pairs, mostly from liquid drops on ceramics or glass and then raised by 28% (the median by which the solid metals' calculated surface energies exceed their liquids' measured surface tensions), and were 0.76 J/m² too high on average, most of all on nitrides, SiC and diamond, and their differences were worse than predicting none (1.04 against 0.54 J/m²). The dipole is unchecked. Where two metals' barriers were calculated to differ by 0.65 eV or more, the measured difference was typically a third of that, so a ranking of metals is the calculation's, and may not hold in real contacts. The 25 electron barriers that were calculated at 0.6 eV or less, with 1.5 eV or more for holes, were 0.5 eV too low on average. About a fifth of the library was added after this comparison: most of its magnets, ordered alloys and semimetals, every crystal of over 24 atoms, and those with Pr, Nd or a noble gas. Eleven electron barriers with those metals, seven of them Cr's, were then 0.77 eV off, or 0.43 without Cr on BN, which was 2.2 eV too low. Three more were stopped unfinished.", "properties": {"electron barrier": {"bar": "missed, with an error in a change of substrate of 0.63 eV, against a bar of 0.40 and 1.31 for predicting no change", "least_change_taken_as_resolved": "0.65 eV"}, "hole barrier": {"bar": "missed, with an error in a change of substrate of 0.80 eV, against a bar of 0.40 and 1.71 for predicting no change", "least_change_taken_as_resolved": "0.8 eV"}}, "failed": {"a barrier's change between two metals on one substrate": "an error of 0.44 eV, against a bar of 0.40 and 0.38 for predicting no change", "work of separation": "an error in a change of 1.04 J/m², against a bar of 0.45 and 0.54 for predicting no change"}}, "known_limit": "Against measurements of liquid metals on crystals with a gap, this method's works of separation did worse than predicting no change. They are those of ideal, clean faces, and can be many times the measured ones, above all on diamond, SiC and nitrides.", "warnings": ["Nothing tests how far the two crystals would react in time, or whether this interface could be grown. Other faces, endings or oxygen contents can give very different values."], "caution": "Some of these results are doubtful; see the notes after them.", "substrate": {"formula": "WO3", "space_group": "P4/nmm", "lattice_lengths_A": [5.302, 5.302, 3.92], "face": "(001)", "cells_in_the_ending": 1, "outer_planes_before_relaxing": "O, WO₄ at 2.0 Å, W at 2.3 Å (the cut goes through a plane of O₂, and leaves it partly filled, with O)", "on_the_relaxed_bare_face": "each element's outermost atom lies at a depth of 0.0 Å for O and 1.7 Å for W", "hse06_gap_eV": 1.66, "r2scan_rvv10_gap_without_spin_orbit_coupling_eV": 0.94, "spin_orbit_coupling_included": true, "bare_ionisation_energy_eV": 8.51, "bare_electron_affinity_eV": 6.84}, "film": {"formula": "NbP", "space_group": "I4_1md", "lattice_lengths_A": [3.334, 3.334, 11.399], "face": "(001)", "cells_in_the_ending": 1, "outer_planes_before_relaxing": "Nb, P at 0.9 Å, Nb at 2.8 Å", "on_the_relaxed_bare_face": "each element's outermost atom lies at a depth of 0.0 Å for P and 0.8 Å for Nb", "note": "The lattice lengths are the unstrained crystal's, and the bare levels the strained film's.", "bare_work_function_eV": 4.59}, "fit": "5 cells of NbP(001) on 2 of WO₃(001), with [120] along [110], in 56.2 Å² and 146 atoms; the film is strained by +0.6% and +0.6% in the plane and −0.5% along its normal", "values": {"electron_barrier_eV": null, "hole_barrier_eV": null, "work_of_separation_J_per_m2": null, "shortest_distance_across_A": null, "interface_dipole_eV": null}, "standard_errors": {"electron_barrier_eV": null, "hole_barrier_eV": null, "interface_dipole_eV": null}, "definitions": {"electron_barrier_eV": "The substrate's conduction edge less the Fermi level.", "hole_barrier_eV": "The Fermi level less the substrate's valence edge.", "work_of_separation_J_per_m2": "The energy to part the interface into two relaxed slabs, with the film still strained.", "shortest_distance_across_A": "The shortest distance between an atom of the substrate and one of the film.", "interface_dipole_eV": "How far joining raises the film's levels against the substrate's, from where a common vacuum level puts them.", "standard_errors": "Rough allowances for a field in a slab, charge in r²SCAN's bands or a semimetal's gap on the k-mesh. They aren't statistical, and leave out the method's own error."}, "search": ["WO₃ ends, before relaxing and in one cell of its face, in O, WO₄ at 2.0 Å, W at 2.3 Å (the cut goes through a plane of O₂, and leaves it partly filled, with O)", "NbP ends, before relaxing and in one cell of its face, in Nb, P at 0.9 Å, Nb at 2.8 Å"], "other_endings": [], "bonding": null, "structure": {"cell_A": [[5.302, 5.302, 0.0], [-5.302, 5.302, 0.0], [0.0, 0.0, 51.2]], "symbols": "O W O O O O W O O W O O O O W O O W O O O O W O O W O O O O W O O W O O O O W O O W O O O O W O O W O O O O W O O W O O O O W O O W O O O O W O O W O O O O W O O W O O O O W O O W O O O O W O P Nb P Nb P Nb P Nb P Nb P Nb P Nb P Nb P Nb P Nb P Nb P Nb P Nb P Nb P Nb P Nb P Nb P Nb P Nb P Nb P Nb P Nb P Nb P Nb P Nb", "substrate_atoms": 96, "positions_from_the_learned_potential_A": [[-0.0, 2.65, 6.5], [0.01, 2.65, 8.19], [-1.35, 6.6, 8.47], [-3.95, 6.6, 8.46], [1.35, 4.01, 8.45], [3.94, 4.0, 8.45], [-2.65, 5.3, 8.88], [-0.0, 2.66, 10.51], [-2.65, 5.3, 10.6], [-0.0, 2.65, 12.27], [-1.33, 6.63, 12.52], [-3.98, 6.63, 12.52], [1.33, 3.98, 12.52], [-1.33, 9.28, 12.52], [-2.65, 5.3, 12.78], [-0.0, 2.65, 14.43], [-2.65, 5.3, 14.53], [-0.0, 2.65, 16.19], [-1.33, 6.63, 16.44], [-3.98, 6.63, 16.44], [1.33, 3.98, 16.44], [-1.33, 9.28, 16.44], [-2.65, 5.3, 16.7], [-0.0, 2.65, 18.35], [-2.65, 5.3, 18.45], [-0.0, 2.65, 20.11], [-1.33, 6.63, 20.36], [-3.98, 6.63, 20.36], [1.33, 3.98, 20.36], [-1.33, 9.28, 20.36], [-2.65, 5.3, 20.62], [-0.0, 2.65, 22.27], [-2.65, 5.3, 22.37], [-0.0, 2.65, 24.03], [-1.33, 6.63, 24.28], [-3.98, 6.63, 24.28], [1.33, 3.98, 24.28], [-1.33, 9.28, 24.28], [-2.65, 5.3, 24.57], [-0.0, 2.66, 26.22], [-2.66, 5.3, 26.31], [-0.01, 2.67, 27.94], [-1.29, 6.64, 28.35], [1.31, 1.37, 28.36], [1.29, 3.97, 28.35], [-1.31, 9.24, 28.36], [-2.68, 5.31, 28.64], [-2.66, 5.31, 30.32], [-0.0, 7.95, 6.5], [0.01, 7.96, 8.19], [3.95, 6.6, 8.47], [1.35, 6.6, 8.46], [-3.96, 4.01, 8.45], [-1.36, 4.0, 8.45], [2.66, 5.3, 8.88], [-0.0, 7.96, 10.51], [2.65, 5.3, 10.6], [-0.0, 7.95, 12.27], [3.98, 6.63, 12.52], [1.33, 6.63, 12.52], [1.33, 9.28, 12.52], [-1.33, 3.98, 12.52], [2.65, 5.3, 12.78], [-0.0, 7.95, 14.43], [2.65, 5.3, 14.53], [-0.0, 7.95, 16.19], [3.98, 6.63, 16.44], [1.33, 6.63, 16.44], [1.33, 9.28, 16.44], [-1.33, 3.98, 16.44], [2.65, 5.3, 16.7], [-0.0, 7.95, 18.35], [2.65, 5.3, 18.45], [-0.0, 7.95, 20.11], [3.98, 6.63, 20.36], [1.33, 6.63, 20.36], [1.33, 9.28, 20.36], [-1.33, 3.98, 20.36], [2.65, 5.3, 20.62], [-0.0, 7.95, 22.27], [2.65, 5.3, 22.37], [-0.0, 7.95, 24.03], [3.98, 6.63, 24.28], [1.33, 6.63, 24.28], [1.33, 9.28, 24.28], [-1.33, 3.98, 24.28], [2.65, 5.3, 24.57], [0.0, 7.95, 26.22], [2.66, 5.3, 26.31], [0.01, 7.93, 27.94], [-1.28, 1.34, 28.36], [1.32, 6.66, 28.34], [1.28, 9.27, 28.36], [-1.32, 3.95, 28.34], [2.68, 5.29, 28.64], [2.66, 5.3, 30.32], [-4.28, 5.86, 44.7], [-3.22, 3.74, 43.83], [1.55, 2.15, 41.89], [-2.69, 5.33, 40.93], [-0.04, 2.68, 39.05], [-4.29, 5.86, 38.12], [-0.57, 1.09, 36.22], [0.49, 9.57, 35.37], [1.55, 2.15, 32.66], [-2.69, 5.33, 33.49], [-1.1, 4.8, 44.7], [-0.04, 2.68, 43.83], [-0.57, 6.39, 41.89], [0.49, 4.27, 40.93], [-2.16, 6.92, 39.05], [-1.1, 4.8, 38.12], [-2.69, 5.33, 36.22], [-1.63, 3.21, 35.37], [-1.63, 3.21, 32.66], [-0.57, 1.09, 33.49], [-0.04, 7.98, 44.7], [1.02, 5.86, 43.83], [0.49, 9.57, 41.89], [1.55, 7.45, 40.93], [4.2, 4.8, 39.05], [-0.04, 7.98, 38.12], [-1.63, 8.51, 36.22], [-0.57, 6.39, 35.37], [-0.57, 6.39, 32.66], [0.49, 4.27, 33.49], [3.14, 6.92, 44.7], [4.21, 4.8, 43.83], [-1.63, 3.21, 41.89], [-0.57, 1.09, 40.93], [-3.22, 3.74, 39.05], [3.14, 6.92, 38.12], [1.55, 7.45, 36.22], [2.61, 5.33, 35.37], [2.61, 5.33, 32.66], [1.55, 7.45, 33.49], [2.08, 3.74, 44.7], [-2.16, 6.92, 43.83], [2.61, 5.33, 41.89], [-1.63, 8.51, 40.93], [1.02, 5.86, 39.05], [2.08, 3.74, 38.12], [0.49, 4.27, 36.22], [1.55, 2.15, 35.37], [0.49, 9.57, 32.66], [-1.63, 8.51, 33.49]], "relaxed_positions_A": [[-0.0, 2.65, 6.5], [0.01, 2.65, 8.19], [-1.35, 6.6, 8.47], [-3.95, 6.6, 8.46], [1.35, 4.01, 8.45], [3.94, 4.0, 8.45], [-2.65, 5.3, 8.88], [-0.0, 2.66, 10.51], [-2.65, 5.3, 10.6], [0.0, 2.65, 12.27], [-1.33, 6.63, 12.52], [-3.98, 6.63, 12.52], [1.33, 3.98, 12.52], [-1.33, 9.28, 12.52], [-2.65, 5.3, 12.78], [0.0, 2.65, 14.43], [-2.65, 5.3, 14.53], [0.0, 2.65, 16.19], [-1.33, 6.63, 16.44], [-3.98, 6.63, 16.44], [1.33, 3.98, 16.44], [-1.33, 9.28, 16.44], [-2.65, 5.3, 16.7], [0.0, 2.65, 18.35], [-2.65, 5.3, 18.45], [0.0, 2.65, 20.11], [-1.33, 6.63, 20.36], [-3.98, 6.63, 20.36], [1.33, 3.98, 20.36], [-1.33, 9.28, 20.36], [-2.65, 5.3, 20.62], [0.0, 2.65, 22.27], [-2.65, 5.3, 22.37], [0.0, 2.65, 24.03], [-1.33, 6.63, 24.28], [-3.98, 6.63, 24.28], [1.33, 3.98, 24.28], [-1.33, 9.28, 24.28], [-2.65, 5.3, 24.57], [0.0, 2.65, 26.18], [-2.64, 5.3, 26.33], [0.0, 2.65, 27.91], [-1.3, 6.65, 28.34], [1.3, 1.35, 28.34], [1.3, 3.96, 28.28], [-1.31, 9.26, 28.25], [-2.65, 5.3, 28.54], [-2.65, 5.3, 30.28], [-0.0, 7.95, 6.5], [0.01, 7.96, 8.19], [3.95, 6.6, 8.47], [1.35, 6.6, 8.46], [-3.96, 4.01, 8.45], [-1.36, 4.0, 8.45], [2.66, 5.3, 8.88], [-0.0, 7.96, 10.51], [2.65, 5.3, 10.6], [0.0, 7.95, 12.27], [3.98, 6.63, 12.52], [1.33, 6.63, 12.52], [1.33, 9.28, 12.52], [-1.33, 3.98, 12.52], [2.65, 5.3, 12.78], [0.0, 7.95, 14.43], [2.65, 5.3, 14.53], [0.0, 7.95, 16.19], [3.98, 6.63, 16.44], [1.33, 6.63, 16.44], [1.33, 9.28, 16.44], [-1.33, 3.98, 16.44], [2.65, 5.3, 16.7], [0.0, 7.95, 18.35], [2.65, 5.3, 18.45], [0.0, 7.95, 20.11], [3.98, 6.63, 20.36], [1.33, 6.63, 20.36], [1.33, 9.28, 20.36], [-1.33, 3.98, 20.36], [2.65, 5.3, 20.62], [0.0, 7.95, 22.27], [2.65, 5.3, 22.37], [0.0, 7.95, 24.03], [3.98, 6.63, 24.28], [1.33, 6.63, 24.28], [1.33, 9.28, 24.28], [-1.33, 3.98, 24.28], [2.65, 5.3, 24.51], [0.01, 7.94, 26.18], [2.64, 5.31, 26.32], [-0.0, 7.96, 27.9], [-1.3, 1.34, 28.27], [1.31, 6.65, 28.29], [1.3, 9.25, 28.34], [-1.3, 3.95, 28.33], [2.65, 5.31, 28.33], [2.67, 5.29, 30.18], [-4.24, 5.83, 43.86], [-3.18, 3.71, 42.99], [1.59, 2.12, 41.05], [-2.65, 5.3, 40.1], [-0.0, 2.65, 38.21], [-4.25, 5.83, 37.28], [-0.53, 1.08, 35.38], [0.52, 9.56, 34.52], [1.56, 2.18, 31.83], [-2.65, 5.3, 32.46], [-1.06, 4.77, 43.86], [0.0, 2.65, 42.99], [-0.53, 6.36, 41.05], [0.53, 4.24, 40.1], [-2.13, 6.89, 38.21], [-1.07, 4.77, 37.28], [-2.66, 5.3, 35.38], [-1.61, 3.19, 34.51], [-1.56, 3.12, 31.83], [-0.53, 1.03, 32.67], [-0.0, 7.95, 43.86], [1.06, 5.83, 42.99], [0.53, 9.54, 41.05], [1.59, 7.42, 40.1], [4.24, 4.77, 38.21], [-0.01, 7.95, 37.28], [-1.59, 8.47, 35.38], [-0.53, 6.34, 34.52], [-0.47, 6.39, 31.82], [0.53, 4.27, 32.67], [3.18, 6.89, 43.86], [4.24, 4.77, 42.99], [-1.59, 3.18, 41.05], [-0.53, 1.06, 40.1], [-3.19, 3.71, 38.21], [3.18, 6.89, 37.28], [1.58, 7.44, 35.38], [2.65, 5.3, 34.59], [2.65, 5.3, 31.8], [1.62, 7.42, 32.68], [2.12, 3.71, 43.86], [-2.12, 6.89, 42.99], [2.65, 5.3, 41.05], [-1.59, 8.48, 40.1], [1.06, 5.83, 38.21], [2.12, 3.71, 37.28], [0.52, 4.22, 35.38], [1.6, 2.11, 34.51], [0.46, 9.51, 31.82], [-1.62, 8.47, 32.68]], "largest_force_eV_per_A": 0.067}, "notes_on_the_results": {"warnings": ["Alone, the slab of WO₃ carries a field, by which its bare levels were moved 0.12 eV.", "WO₃'s bare levels, and so the dipole, are those of its partly filled plane, and may be far from a real surface's. So may the line-up, where the crystals hardly bond.", "The Fermi level has reached r²SCAN's own conduction band, whose carriers hold it back, so the barriers are less sure. The edges are read just behind the relaxed atoms.", "The joined cell has rearranged, moving an atom of Nb in NbP by 2.0 Å, and another search could end elsewhere.", "Alone, the slab of NbP has rearranged, moving an atom of Nb by 2.0 Å, much as in the joined cell. Its bare levels are that slab's, and the work is measured against it.", "The new slab is one more start, and not a search of the face's reconstructions, and the second joined cell is one more placing. A lower joined cell would have a higher work, and could have another line-up and dipole. The comparison with measurements had each search's own bare slabs and joined cell, so it doesn't test a work that is found this way.", "The two joined cells are within 0.15 J/m² of each other, so either may form."], "why_null": "Values of electron_barrier_eV, hole_barrier_eV, work_of_separation_J_per_m2, shortest_distance_across_A, interface_dipole_eV and bonding that aren't known to be sound are left out."}, "run_times": ["structure search with the learned potential PET-MAD and D3 (146 atoms): 417 s on 16 vCPUs (AMD EPYC).", "r²SCAN+rVV10 potentials and edges of a bulk crystal in our DFT code (8 atoms): 8 s on 16 vCPUs (Intel Xeon).", "HSE06 band edges of a bulk crystal in our DFT code (8 atoms): 5 s on 16 vCPUs (AMD EPYC).", "r²SCAN+rVV10 relaxation of a slab in our DFT code, 3 runs (50 to 146 atoms): 225 to 619 s each on 16 vCPUs (Intel Xeon).", "r²SCAN+rVV10 single point of a slab in our DFT code, 3 runs (50 to 146 atoms): 35 to 323 s each on 16 vCPUs (Intel Xeon).", "r²SCAN+rVV10 single point of a slab in our DFT code, 3 runs (96 to 146 atoms): 47 to 524 s each on 16 vCPUs (AMD EPYC, Intel Xeon).", "r²SCAN+rVV10 single point of a slab in our DFT code, 2 runs (50 atoms): 61 to 86 s each on 8 vCPUs (AMD EPYC, Intel Xeon).", "potentials and band edges of a bulk crystal in our DFT code, in r²SCAN+rVV10 (8 atoms): 6 s on 16 vCPUs (AMD EPYC).", "r²SCAN+rVV10 relaxation of a slab in our DFT code (50 atoms): 83 s on 8 vCPUs (AMD EPYC).", "search of a film's placings with the learned potential PET-MAD and D3 (146 atoms): 65 s on 16 vCPUs (Intel Xeon).", "r²SCAN+rVV10 relaxation of a slab in our DFT code (146 atoms): 1,426 s on 16 vCPUs (Intel Xeon).", "HSE06 band edges of WO₃, at listed points and over the zone, in our DFT code (8 atoms): 8 s on 16 vCPUs (AMD EPYC)."]}